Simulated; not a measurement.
{"property": "how strain changes a point defect's energies", "host": "polar Hf0.5Zr0.5O2 with its cations ordered", "formula": "HfZrO4", "defect": "an interstitial O paired with an interstitial O", "symbol": "O_i–O_i", "method": "Plane-wave PAW DFT, in a supercell of 144 sites with one k-point away from Γ, Gaussian smearing of 0.01 eV and no symmetry, at 0 K and without vibrations, dispersion or spin–orbit coupling. Each charge starts from its own lowest site, structure and spin, which a search of many sites, rebonded shapes and random moves had found in r²SCAN and HSE06, without strain and with an older build. HSE06 relaxed the atoms to 0.005 eV/Å without strain, and to 0.01 at each strain of the series. DD-r²SCAN and r²SCAN each moved the atoms again, without strain. Each method has its own lattice and elastic constants, and its cutoff's middle is 510 eV in HSE06, 570 eV in DD-r²SCAN and 570 eV in r²SCAN. DD-r²SCAN is a dielectric-dependent global hybrid on r²SCAN, whose 20.5% of exact exchange is the inverse of r²SCAN's optical permittivity. Each relaxed cell was searched for lower electronic states. A strained one starts from the unstrained structure and magnetic order, so another form may come lower under strain. Dipoles come from the stress less the perfect supercell's, averaged over the defect's own symmetry. Charged formation energies have Kumagai and Oba's correction, with r²SCAN's static permittivity and its slope in the strain. Their dipoles take the band edge's own slope, in place of the program's estimated offset.", "known_error": "Against measurements, and as a share of their mean size, HSE06 missed the volumes of 12 dopants in Si, Ge, GaAs and diamond by 20% on average, the pressure shifts of 16 levels in Si, Ge, GaAs and InP by 19%, and the traceless dipoles of 6 defects in Si and diamond by 26%, with every clear sign right. Most of those levels' shifts are largely the band's own. No other host was checked, and so no oxide or nitride.", "definitions": "Strain and stress are positive in tension. The conventional cell's a lies along x and its b in the plane of x and y, and tensors are listed as xx, yy, zz, yz, xz and xy. The elastic dipole is minus the formation energy's slope in the strain, with the atoms' chemical potentials fixed. The relaxation volume is that energy's slope in the pressure, where 1 Å³ is 6.24 meV/GPa. It's the crystal's change of volume at a fixed number of sites. An atom's listed neighbours are only its nearest, and may leave out bonds that are over about a tenth longer. A charged defect's values depend on where its electrons go, and have the Fermi level tied to the valence band's top unless they name the conduction band. Where a strain splits either edge, dipoles and slopes take its mean, while the series takes the highest valence state and the lowest conduction one. Under biaxial strain the crystal is a film on the named plane with a free face, and under uniaxial stress a bar along the named direction with free sides, both by linear elasticity. The values hold only for the printed form and its copies under the host's symmetry. Any form on an unlike site or along an unlike bond wasn't strained, though it can lie close in energy and have slopes of the other sign.", "notes": ["By the search it can also take the charge -4 and +4, at which it wasn't strained."], "host_crystal": {"space_group": "Pc", "a_b_c_Å": {"HSE06": [5.256, 5.046, 5.072], "DD-r²SCAN": [5.242, 5.034, 5.059], "r²SCAN": [5.265, 5.051, 5.078]}, "β_in_HSE06_degrees": 90.2, "volume_per_atom_Å3": {"HSE06": 11.21, "DD-r²SCAN": 11.13, "r²SCAN": 11.25}, "bulk_modulus_GPa": {"HSE06": 215, "DD-r²SCAN": 227, "r²SCAN": 214}, "elastic_constants_in_HSE06_GPa": {"C11": 370, "C12": 141, "C13": 105, "C22": 415, "C23": 132, "C25": 3, "C33": 406, "C35": 3, "C44": 95, "C46": -2, "C55": 88, "C66": 130}, "band_gap_eV": {"HSE06": 5.63, "DD-r²SCAN": 6.36, "r²SCAN": 4.47}, "gap_under_pressure_meV_per_GPa": {"HSE06": 10.9, "DD-r²SCAN": 13.5, "r²SCAN": 13.0}, "dipole_to_add_per_unit_charge_for_the_conduction_band_in_HSE06_eV": [-0.3, 3.6, 4.3, 0.0, 0.6, 0.0]}, "states": [{"charge": 2, "net_spin_μB": 0, "structure_in_HSE06": {"point_group_within_0.1_Å": "1", "in_words": "One O lies between the sites, with 1 O at 1.44 Å and 2 Hf at 2.09 to 2.22 Å. One O lies between the sites, with 1 O at 1.43 Å, 1 Hf at 2.04 Å and 1 Zr at 2.19 Å. One O has 1 O at 1.43 Å, 1 Hf at 2.12 Å and 1 Zr at 2.16 Å, and lies 0.58 Å from a site of O, which in the perfect crystal has 3 neighbours at a mean 2.10 Å. A site of O, which in the perfect crystal has 3 neighbours at a mean 2.11 Å, is empty, with 2 Hf at 2.27 to 2.33 Å and 1 Zr at 2.35 Å from its middle. In all, the count of empty sites is 1, and that of guests and atoms off their own sites 4.", "nearest_atoms_Å": ["O -0.10 0.03 2.08", "O 1.50 -0.14 0.48", "O -0.90 -0.20 -2.31", "O -0.74 0.17 -0.94", "O 2.89 -0.42 0.63", "O -0.97 0.09 3.22", "Hf 1.14 -1.77 1.64", "Hf -1.63 1.27 1.38", "Zr -1.82 -1.63 -0.97", "Hf -1.45 1.22 -3.79", "Zr 1.09 1.23 -1.19"]}, "Bader_charges_and_volumes_in_HSE06": "O -0.70 e and 9.3 Å³; O -0.69 e and 9.6 Å³; O -0.72 e and 9.5 Å³; the perfect host's Hf +2.78 e and 9.7 Å³; the perfect host's O -1.38 e and 11.9 Å³; the perfect host's Zr +2.74 e and 9.8 Å³", "elastic_dipole_eV": {"HSE06": [23.5, 20.4, 27.5, -8.9, -1.5, 5.6], "DD-r²SCAN": [23.7, 20.2, 27.2, -9.4, -1.4, 5.8], "r²SCAN": [22.8, 20.2, 26.9, -9.0, -1.4, 5.3]}, "relaxation_volume_Å3": {"HSE06": 17.9, "DD-r²SCAN": 16.9, "r²SCAN": 17.5}, "relaxation_volume_with_the_Fermi_level_at_the_conduction_band_Å3": {"HSE06": 21.4, "DD-r²SCAN": 21.2, "r²SCAN": 21.7}, "slopes_of_the_formation_energy": {"meV_per_%_of_biaxial_strain": {"(0 0 1)": {"HSE06": -278, "DD-r²SCAN": -275, "r²SCAN": -268}}, "meV_per_%_of_strain_under_uniaxial_stress": {"[1 0 0]": {"HSE06": -131, "DD-r²SCAN": -128, "r²SCAN": -121}}}}, {"charge": 0, "net_spin_μB": 0, "structure_in_HSE06": {"point_group_within_0.1_Å": "1", "in_words": "One O has 1 O at 1.42 Å, 1 Hf at 2.06 Å and 1 Zr at 2.10 Å, and lies 0.69 Å from a site of O, which in the perfect crystal has 3 neighbours at a mean 2.10 Å. One O has 1 O at 1.42 Å and 2 Zr at 2.08 to 2.13 Å, and lies 0.78 Å from a site of O, which in the perfect crystal has 3 neighbours at a mean 2.10 Å. One O has 1 O at 1.42 Å, 1 Hf at 2.08 Å and 1 Zr at 2.11 Å, and lies 0.70 Å from a site of O, which in the perfect crystal has 3 neighbours at a mean 2.10 Å. In all, the count of empty sites is 0, and that of guests and atoms off their own sites 4. The host's other largest moves are O by 0.37 Å and O by 0.30 Å.", "nearest_atoms_Å": ["O 1.17 0.00 -0.65", "O 1.45 -0.43 0.68", "O -1.18 0.40 0.65", "O -1.44 -0.03 -0.68", "Hf -1.75 1.40 -2.13", "Hf 0.83 -1.44 -2.11", "Zr -2.12 -1.46 0.71", "Zr 0.65 1.50 0.75", "O 2.77 -0.48 2.66", "O 0.12 0.47 2.73"]}, "Bader_charges_and_volumes_in_HSE06": "O -0.70 e and 9.2 Å³; O -0.73 e and 9.5 Å³; O -0.71 e and 9.5 Å³", "elastic_dipole_eV": {"HSE06": [13.7, 11.9, 25.2, -0.2, 4.5, 0.0], "DD-r²SCAN": [13.7, 11.5, 24.8, -0.3, 4.7, 0.0], "r²SCAN": [13.4, 11.4, 24.1, -0.2, 4.3, 0.0]}, "relaxation_volume_Å3": {"HSE06": 12.6, "DD-r²SCAN": 11.9, "r²SCAN": 12.3}, "slopes_of_the_formation_energy": {"meV_per_%_of_biaxial_strain": {"(0 0 1)": {"HSE06": -108, "DD-r²SCAN": -102, "r²SCAN": -103}}, "meV_per_%_of_strain_under_uniaxial_stress": {"[1 0 0]": {"HSE06": -62, "DD-r²SCAN": -60, "r²SCAN": -59}}}}], "levels": [{"transition": "(+2/0)", "above_the_valence_band_eV": {"HSE06": 1.09, "DD-r²SCAN": 1.33, "r²SCAN": 0.25}, "growth_of_its_distance_from_the_valence_band_meV_per_GPa": {"HSE06": -16, "DD-r²SCAN": -15, "r²SCAN": -16}, "growth_of_its_distance_from_the_conduction_band_meV_per_GPa": {"HSE06": 27, "DD-r²SCAN": 29, "r²SCAN": 29}}], "agreement_of_the_methods": "Each of the defect's volumes and slopes has 3 methods. Of the 9 that aren't close to zero, they agree on every sign, and their range is a median 5% of the largest size. They agree on the order of the charges' volumes.", "series_in_HSE06": {"hydrostatic_pressure": {"volume_change_%": [-1.5, 0.0, 1.5], "pressure_GPa": [3.38, 0.0, -3.06], "band_gap_eV": [5.668, 5.627, 5.598], "charge_+2": {"change_in_formation_energy_meV": [361, 0, -358], "the_same_at_the_conduction_band_meV": [444, 0, -416], "mean_distance_from_O_to_its_1_nearest_O_Å": [1.43, 1.431, 1.432]}, "charge_0": {"change_in_formation_energy_meV": [256, 0, -252], "mean_distance_from_O_to_its_1_nearest_O_Å": [1.416, 1.418, 1.42]}, "(+2/0)_above_the_valence_band_eV": [1.038, 1.091, 1.143]}, "biaxial_strain_on_(0 0 1)": {"strain_%": [-2.0, -1.0, 0.0, 1.0, 2.0], "stress_GPa": [-10.21, -4.89, 0.0, 4.36, 8.01], "volume_change_per_unit_strain": 1.42, "band_gap_eV": [5.648, 5.638, 5.627, 5.625, 5.643], "rise_of_the_valence_top_beyond_its_mean_slope_meV": [0, -1, 0, -4, -19], "charge_+2": {"change_in_formation_energy_meV": [570, 281, 0, -277, -549], "the_same_at_the_conduction_band_meV": [613, 304, 0, -280, -517], "mean_distance_from_O_to_its_1_nearest_O_Å": [1.428, 1.43, 1.431, 1.432, 1.434]}, "charge_0": {"change_in_formation_energy_meV": [210, 109, 0, -102, -183], "mean_distance_from_O_to_its_1_nearest_O_Å": [1.415, 1.416, 1.418, 1.42, 1.423]}, "(+2/0)_above_the_valence_band_eV": [0.911, 1.005, 1.091, 1.178, 1.274]}, "uniaxial_stress_along_[1 0 0]": {"strain_%": [-1.0, 0.0, 1.0], "stress_GPa": [-3.24, 0.0, 2.98], "volume_change_per_unit_strain": 0.55, "band_gap_eV": [5.607, 5.627, 5.648], "charge_+2": {"change_in_formation_energy_meV": [136, 0, -128], "the_same_at_the_conduction_band_meV": [97, 0, -85], "mean_distance_from_O_to_its_1_nearest_O_Å": [1.43, 1.431, 1.431]}, "charge_0": {"change_in_formation_energy_meV": [62, 0, -60], "mean_distance_from_O_to_its_1_nearest_O_Å": [1.418, 1.418, 1.419]}, "(+2/0)_above_the_valence_band_eV": [1.053, 1.091, 1.125]}}, "run_times": ["HSE06 relaxation and search for lower states of the perfect supercell, in the DFT code (144 atoms): 38 s on one H100.", "HSE06 relaxation and search for lower states, in the DFT code, 2 runs (146 atoms): 43 to 44 s each on one H200.", "HSE06 relaxations and searches for lower states under strain of the perfect supercell, in the DFT code, 2 runs (144 atoms): 71 to 140 s each on one H200.", "HSE06 relaxations and searches for lower states under strain of the perfect supercell, in the DFT code (144 atoms): 72 s on one H100.", "HSE06 relaxations and searches for lower states under strain, in the DFT code, 2 runs (146 atoms): 268 to 296 s each on one H200.", "DD-r²SCAN relaxation and search for lower states of the perfect supercell, in the DFT code (144 atoms): 51 s on one H100.", "DD-r²SCAN relaxation and search for lower states, in the DFT code, 2 runs (146 atoms): 59 to 70 s each on one H200.", "r²SCAN relaxation and search for lower states of the perfect supercell, in the DFT code (144 atoms): 185 s on 8 vCPUs (AMD EPYC).", "r²SCAN relaxation and search for lower states, in the DFT code, 2 runs (146 atoms): 368 to 505 s each on 8 vCPUs (AMD EPYC)."]}